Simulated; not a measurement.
{"formula": "TlAcW2O8", "space_group": "C2/c", "property": "effective masses", "method": {"name": "r²SCAN without spin–orbit coupling or phonons, as the bare bands' conductivity masses, averaged over each edge's carriers at 300 K", "program": "The DFT code and BoltzTraP2 26.3.1"}, "notes": ["A carrier's mass is the harmonic mean over directions.", "The distance to the next band is the least at one k-point, among the states within 0.1 eV of the edge.", "Spin–orbit coupling on its heavy atoms can change the masses markedly.", "Coordinates of k are in the reciprocal axes of the conventional cell.", "The remaining notes are on the crystal's structure and ground state.", "In a wide-gap oxide of Ti, V, Nb, Ta, Mo or W, the gap in r²SCAN is typically 0 to 15% below the measured edge of absorption, by our tests.", "With spin–orbit coupling a gap in r²SCAN is usually too narrow, so it needn't be nearer the real one than the gap without."], "caution": "Some of these results are doubtful; see the notes after them.", "structure": {"cell": {"a": 11.241, "b": 10.957, "c": 7.771, "beta": 130.76}, "sites": [["Tl", "4e", 0, 0.2177, 0.25], ["Ac", "4e", 0, 0.7787, 0.25], ["W", "8f", 0.1873, 0.5001, 0.7315], ["O", "8f", 0.0252, 0.3966, 0.9813], ["O", "8f", 0.1423, 0.0746, 0.6886], ["O", "8f", 0.1814, 0.4342, 0.4356], ["O", "8f", 0.2408, 0.1526, 0.1468]], "relaxed_in": "r²SCAN", "starting_structure": "a guess, made by putting other elements into another crystal's structure, and relaxing or resizing it with learned potentials"}, "values": {"electron_mass_mₑ": 1.7, "electron_masses_by_direction_mₑ": {"at 9° from the normal to the ab plane": 1.2, "at 9° from a": 2.0, "along b": 2.5}, "electron_density_of_states_mass_mₑ": 2.5, "effective_density_of_conduction_states_at_300_K_per_cm3": 9.8e+19, "conduction_bottom_at": "near k = (0.82, 0, −0.72)", "distance_to_the_next_conduction_band_eV": 0.12, "hole_mass_mₑ": 4.9, "hole_masses_by_direction_mₑ": {"at 21° from the normal to the ab plane": 4.3, "along b": 4.5, "along [10−1]": 6.5}, "hole_density_of_states_mass_mₑ": 11, "effective_density_of_valence_states_at_300_K_per_cm3": 9.5e+20, "valence_top_at": "near k = (0.37, 0, −0.48)", "distance_to_the_next_valence_band_eV": 0.0}, "ground_state": {"method": "r²SCAN", "program": "dft", "energy_above_hull_meV_per_atom": 0, "magnetic_order": "none"}, "notes_on_the_results": {"notes": ["The valence band comes within 0.02 eV of its top at a point near k = (0.16, 1, −0.06) too."], "on_the_method": {"known_error": "We have no test on bands as narrow as its holes', whose masses depend strongly on the functional, and whose real carriers often hop as small polarons, while in our tests the electrons' masses of 12 semiconductors were 8% off HSE06's."}}, "run_times": {"this_property": ["r²SCAN single point with band energies, 6 runs (24 atoms, 3×3×3 k-mesh): from 15 s (bands at 44 k-points) to 97 s (bands at 320 k-points) on 16 vCPUs (Intel Xeon), summing to 5.0 min.", "r²SCAN single point with band energies (24 atoms, 3×3×3 k-mesh, bands at 2 k-points): 23 s on 4 vCPUs (Intel Xeon).", "BoltzTraP2, band interpolation and Boltzmann transport (24 atoms, 13 bands, 570 irreducible k-points): 22 s on 4 vCPUs (AMD EPYC).", "Together these used 84 vCPU-minutes."]}}